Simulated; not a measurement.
{"material": "P2₁3 CoSi(100) on P2₁2₁2₁ BaSiO₃(001)", "family": "metals on semiconductors and insulators", "design": {"substrate": "BaSiO3", "film": "CoSi", "fit": 1}, "method": "One abrupt interface between two stoichiometric slabs in vacuum, at 0 K, with the film strained to the substrate. Indices are on the axes of each space group's standard setting. Each crystal was relaxed beforehand in r²SCAN+rVV10 in VASP. The learned potential PET-MAD ranked its faces and endings, and with D3 chose the arrangement, and but for magnetic metals and some other magnets set the film's thinning and inner displacements and each slab's far face, which DFT holds as they are. r²SCAN+rVV10 in our DFT code (PAW, 480 eV, dipole correction) relaxed up to 6 Å on each side of the interface, and the same atoms of each slab alone, for up to three pairs of endings. The values are those of the pair with the highest work of separation less the cost of its two cuts, which is the potential's less what the bare slabs gain in DFT. Band edges are those of the unstrained bulk crystals in HSE06, plus any spin–orbit shift from r²SCAN in VASP, lined up by the atoms' potentials in each slab's middle, and followed to the interface along any field there.", "check_against_measurements": {"summary": "The barriers were compared with published measurements on 249 pairs, whatever face was measured and with a pair's two barriers related by its measured gap, and were 0.45 eV off for electrons and 0.53 for holes (root mean square), with the largest misses on wide gaps. Their differences between two substrates under one metal beat predicting none, though for electrons only narrowly without the gaps of over 5 eV, but those between two metals on one substrate didn't: they were 0.44 eV off against 0.38, though 70% of those measured at 0.2 eV or more had the right sign. The works were compared with those of 62 pairs, mostly from liquid drops on ceramics or glass and then raised by 28% (the median by which the solid metals' calculated surface energies exceed their liquids' measured surface tensions), and were 0.76 J/m² too high on average, most of all on nitrides, SiC and diamond, and their differences were worse than predicting none (1.04 against 0.54 J/m²). The dipole is unchecked. Where two metals' barriers were calculated to differ by 0.65 eV or more, the measured difference was typically a third of that, so a ranking of metals is the calculation's, and may not hold in real contacts. The 25 electron barriers that were calculated at 0.6 eV or less, with 1.5 eV or more for holes, were 0.5 eV too low on average. About a fifth of the library was added after this comparison: most of its magnets, ordered alloys and semimetals, every crystal of over 24 atoms, and those with Pr, Nd or a noble gas. Eleven electron barriers with those metals, seven of them Cr's, were then 0.77 eV off, or 0.43 without Cr on BN, which was 2.2 eV too low. Three more were stopped unfinished.", "properties": {"electron barrier": {"bar": "missed, with an error in a change of substrate of 0.63 eV, against a bar of 0.40 and 1.31 for predicting no change", "least_change_taken_as_resolved": "0.65 eV"}, "hole barrier": {"bar": "missed, with an error in a change of substrate of 0.80 eV, against a bar of 0.40 and 1.71 for predicting no change", "least_change_taken_as_resolved": "0.8 eV"}}, "failed": {"a barrier's change between two metals on one substrate": "an error of 0.44 eV, against a bar of 0.40 and 0.38 for predicting no change", "work of separation": "an error in a change of 1.04 J/m², against a bar of 0.45 and 0.54 for predicting no change"}}, "known_limit": "Against measurements of liquid metals on crystals with a gap, this method's works of separation did worse than predicting no change. They are those of ideal, clean faces, and can be many times the measured ones, above all on diamond, SiC and nitrides.", "warnings": ["Nothing tests how far the two crystals would react in time, or whether this interface could be grown. Other faces, endings or oxygen contents can give very different values."], "substrate": {"formula": "BaSiO3", "space_group": "P2_12_12_1", "lattice_lengths_A": [4.569, 5.577, 12.419], "face": "(001)", "cells_in_the_ending": 1, "outer_planes_before_relaxing": "O, Ba at 0.3 Å, SiO at 1.0 Å, O at 1.5 Å", "on_the_relaxed_bare_face": "each element's outermost atom lies at a depth of 0.0 Å for O, 0.3 Å for Ba and 1.1 Å for Si", "hse06_gap_eV": 6.46, "r2scan_rvv10_gap_without_spin_orbit_coupling_eV": 5.34, "spin_orbit_coupling_included": true, "bare_ionisation_energy_eV": 6.37, "bare_electron_affinity_eV": -0.09}, "film": {"formula": "CoSi", "space_group": "P2_13", "lattice_lengths_A": [4.376, 4.376, 4.376], "face": "(100)", "cells_in_the_ending": 1, "outer_planes_before_relaxing": "CoSi, CoSi at 0.9 Å, CoSi at 2.2 Å", "on_the_relaxed_bare_face": "each element's outermost atom lies at a depth of 0.0 Å for Si and 0.0 Å for Co", "note": "The lattice lengths are the unstrained crystal's, and the bare levels the strained film's.", "bare_work_function_eV": 4.5}, "fit": "4 cells of CoSi(100) on 3 of BaSiO₃(001), with [010] along [100], in 76.4 Å² and 186 atoms; the film is strained by +4.4% and −4.4% in the plane and +0.3% along its normal", "values": {"electron_barrier_eV": 2.0, "hole_barrier_eV": 4.46, "work_of_separation_J_per_m2": 0.83, "shortest_distance_across_A": 2.04, "interface_dipole_eV": 2.6}, "standard_errors": {}, "definitions": {"electron_barrier_eV": "The substrate's conduction edge less the Fermi level.", "hole_barrier_eV": "The Fermi level less the substrate's valence edge.", "work_of_separation_J_per_m2": "The energy to part the interface into two relaxed slabs, with the film still strained.", "shortest_distance_across_A": "The shortest distance between an atom of the substrate and one of the film.", "interface_dipole_eV": "How far joining raises the film's levels against the substrate's, from where a common vacuum level puts them."}, "search": ["the learned potential PET-MAD, with D3's dispersion, relaxed 32 placings, and has a work of separation of 1.01 J/m² for this one", "BaSiO₃ ends, before relaxing and in one cell of its face, in O, Ba at 0.3 Å, SiO at 1.0 Å, O at 1.5 Å", "CoSi ends, before relaxing and in one cell of its face, in CoSi, CoSi at 0.9 Å, CoSi at 2.2 Å", "CoSi is chiral, and the search may have laid it in either hand"], "other_endings": [], "bonding": "shortest distance across 2.04 Å (Co–O, the film's atom first); contacts within 1.17 times their covalent radii and 0.7 Å of both atoms' shortest: Co–O 5.2 per nm² at 2.04–2.23 Å, Si–Ba 5.2 per nm² at 2.93–3.58 Å, Co–Ba 2.6 per nm² at 3.42–3.53 Å", "structure": {"cell_A": [[4.569, 0.0, 0.0], [0.0, 16.73, 0.0], [0.0, 0.0, 44.8]], "symbols": "O Ba O Si O O Si O Ba O O Ba O Si O O Si O Ba O O Ba O Si O O Si O Ba O O Ba O Si O O Si O Ba O O Ba O Si O O Si O Ba O O Ba O Si O O Si O Ba O O Ba O Si O O Si O Ba O O Ba O Si O O Si O Ba O O Ba O Si O O Si O Ba O Co Si Si Co Co Si Si Co Co Si Si Co Co Si Si Co Co Si Si Co Co Si Si Co Co Si Si Co Co Si Si Co Co Si Si Co Co Si Si Co Co Si Si Co Co Si Si Co Co Si Si Co Co Si Si Co Co Si Si Co Co Si Si Co Co Si Si Co Co Si Si Co Co Si Si Co Co Si Si Co Co Si Si Co Co Si Si Co Co Si Si Co Co Si Si Co", "substrate_atoms": 90, "positions_from_the_learned_potential_A": [[3.47, 2.27, 7.22], [1.26, 3.79, 7.51], [3.47, 5.15, 8.01], [3.77, 1.13, 8.28], [0.84, 1.17, 8.66], [3.13, 1.52, 9.79], [1.5, 1.66, 10.11], [1.21, 3.23, 10.3], [3.54, 4.53, 10.96], [1.16, 0.66, 11.31], [3.41, 3.43, 13.35], [1.05, 1.76, 13.67], [3.4, 0.45, 14.26], [3.1, 4.47, 14.52], [1.48, 4.36, 14.89], [3.76, 4.01, 15.98], [0.81, 3.89, 16.35], [1.11, 2.34, 16.61], [3.34, 1.03, 17.2], [1.13, 4.94, 17.52], [3.42, 2.02, 19.78], [1.23, 3.66, 19.76], [3.41, 4.94, 20.49], [3.75, 1.11, 21.07], [0.73, 1.49, 21.54], [3.02, 1.58, 22.5], [1.46, 1.45, 23.06], [1.18, 2.86, 23.81], [3.66, 4.38, 23.22], [1.19, 0.04, 23.79], [3.47, 7.85, 7.22], [1.26, 9.37, 7.51], [3.47, 10.73, 8.01], [3.77, 6.7, 8.28], [0.84, 6.75, 8.66], [3.13, 7.09, 9.79], [1.5, 7.23, 10.11], [1.21, 8.8, 10.3], [3.54, 10.11, 10.96], [1.16, 6.24, 11.31], [3.41, 9.01, 13.35], [1.05, 7.33, 13.67], [3.4, 6.02, 14.26], [3.1, 10.05, 14.52], [1.48, 9.93, 14.89], [3.76, 9.58, 15.98], [0.81, 9.47, 16.35], [1.11, 7.92, 16.61], [3.34, 6.61, 17.2], [1.13, 10.51, 17.52], [3.52, 7.54, 19.63], [1.23, 9.26, 19.74], [3.42, 10.67, 19.98], [3.77, 6.49, 20.79], [0.8, 6.41, 21.26], [3.09, 6.94, 22.24], [1.48, 7.21, 22.57], [1.22, 8.78, 22.43], [3.6, 9.93, 23.3], [1.07, 6.46, 23.92], [3.47, 13.42, 7.22], [1.26, 14.95, 7.51], [3.47, 16.31, 8.01], [3.77, 12.28, 8.28], [0.84, 12.33, 8.66], [3.13, 12.67, 9.79], [1.5, 12.81, 10.11], [1.21, 14.38, 10.3], [3.54, 15.69, 10.96], [1.16, 11.82, 11.31], [3.41, 14.58, 13.35], [1.05, 12.91, 13.67], [3.4, 11.6, 14.26], [3.1, 15.62, 14.52], [1.48, 15.51, 14.89], [3.76, 15.16, 15.98], [0.81, 15.05, 16.35], [1.11, 13.49, 16.61], [3.34, 12.19, 17.2], [1.13, 16.09, 17.52], [3.59, 13.36, 19.65], [1.3, 14.9, 19.86], [3.57, 16.26, 20.81], [3.81, 12.08, 20.58], [0.83, 11.92, 21.03], [3.13, 12.34, 22.09], [1.5, 12.5, 22.44], [1.22, 14.06, 22.49], [3.55, 15.11, 23.26], [1.17, 11.54, 23.67], [0.17, 9.55, 37.52], [2.46, 10.33, 37.58], [0.25, 11.65, 36.82], [2.47, 8.27, 36.67], [3.42, 10.4, 35.4], [1.07, 9.56, 35.43], [3.37, 8.27, 34.57], [1.15, 11.61, 34.51], [0.19, 9.52, 33.26], [2.55, 10.36, 33.23], [0.26, 11.65, 32.39], [2.47, 8.31, 32.35], [3.44, 10.41, 31.08], [1.08, 9.56, 31.04], [3.36, 8.28, 30.19], [1.16, 11.61, 30.14], [0.17, 9.52, 28.89], [2.53, 10.36, 28.83], [0.31, 11.65, 27.93], [2.43, 8.31, 27.97], [3.47, 10.37, 26.73], [1.12, 9.55, 26.45], [3.44, 8.19, 25.9], [1.25, 11.69, 25.67], [0.17, 13.74, 37.52], [2.46, 14.51, 37.58], [0.25, 15.83, 36.82], [2.47, 12.46, 36.67], [3.42, 14.59, 35.4], [1.07, 13.74, 35.43], [3.37, 12.45, 34.57], [1.15, 15.79, 34.51], [0.19, 13.7, 33.26], [2.55, 14.54, 33.23], [0.26, 15.83, 32.39], [2.47, 12.5, 32.35], [3.44, 14.59, 31.08], [1.08, 13.74, 31.04], [3.37, 12.45, 30.18], [1.16, 15.78, 30.16], [0.18, 13.68, 28.89], [2.54, 14.52, 28.85], [0.31, 15.82, 27.99], [2.45, 12.5, 27.94], [3.48, 14.6, 26.74], [1.15, 13.82, 26.43], [3.48, 12.47, 25.86], [1.24, 16.0, 25.74], [0.17, 1.19, 37.52], [2.46, 1.96, 37.58], [0.25, 3.28, 36.82], [2.47, 16.64, 36.67], [3.42, 2.04, 35.4], [1.07, 1.2, 35.43], [3.37, 16.64, 34.57], [1.15, 3.24, 34.51], [0.19, 1.15, 33.26], [2.55, 2.0, 33.23], [0.26, 3.28, 32.39], [2.47, 16.68, 32.35], [3.44, 2.04, 31.08], [1.08, 1.19, 31.04], [3.37, 16.62, 30.22], [1.14, 3.25, 30.19], [0.19, 1.14, 28.94], [2.53, 1.98, 28.93], [0.29, 3.28, 28.06], [2.47, 16.67, 28.05], [3.45, 2.03, 26.87], [1.12, 1.25, 26.7], [3.49, 16.71, 26.01], [1.23, 3.28, 25.82], [0.17, 5.37, 37.52], [2.46, 6.15, 37.58], [0.25, 7.47, 36.82], [2.47, 4.09, 36.67], [3.42, 6.22, 35.4], [1.07, 5.38, 35.43], [3.37, 4.09, 34.57], [1.15, 7.42, 34.51], [0.19, 5.34, 33.26], [2.55, 6.18, 33.23], [0.26, 7.47, 32.39], [2.47, 4.13, 32.35], [3.44, 6.22, 31.08], [1.08, 5.38, 31.04], [3.36, 4.09, 30.23], [1.14, 7.44, 30.16], [0.18, 5.34, 28.94], [2.52, 6.19, 28.9], [0.29, 7.47, 27.98], [2.43, 4.12, 28.08], [3.44, 6.18, 26.84], [1.09, 5.36, 26.62], [3.46, 4.07, 26.1], [1.21, 7.39, 25.72]], "relaxed_positions_A": [[3.47, 2.27, 7.22], [1.26, 3.79, 7.51], [3.47, 5.15, 8.01], [3.77, 1.13, 8.28], [0.84, 1.17, 8.66], [3.13, 1.52, 9.79], [1.5, 1.66, 10.11], [1.21, 3.23, 10.3], [3.54, 4.53, 10.96], [1.16, 0.66, 11.31], [3.41, 3.43, 13.35], [1.05, 1.76, 13.67], [3.4, 0.45, 14.26], [3.1, 4.47, 14.52], [1.48, 4.36, 14.89], [3.76, 4.01, 15.98], [0.81, 3.89, 16.35], [1.11, 2.34, 16.61], [3.34, 1.03, 17.2], [1.13, 4.94, 17.52], [3.43, 2.05, 19.7], [1.24, 3.72, 19.82], [3.43, 5.01, 20.44], [3.74, 1.16, 21.0], [0.74, 1.5, 21.46], [3.02, 1.66, 22.42], [1.46, 1.5, 22.98], [1.16, 2.91, 23.73], [3.61, 4.47, 23.25], [1.23, 0.09, 23.71], [3.47, 7.85, 7.22], [1.26, 9.37, 7.51], [3.47, 10.73, 8.01], [3.77, 6.7, 8.28], [0.84, 6.75, 8.66], [3.13, 7.09, 9.79], [1.5, 7.23, 10.11], [1.21, 8.8, 10.3], [3.54, 10.11, 10.96], [1.16, 6.24, 11.31], [3.41, 9.01, 13.35], [1.05, 7.33, 13.67], [3.4, 6.02, 14.26], [3.1, 10.05, 14.52], [1.48, 9.93, 14.89], [3.76, 9.58, 15.98], [0.81, 9.47, 16.35], [1.11, 7.92, 16.61], [3.34, 6.61, 17.2], [1.13, 10.51, 17.52], [3.52, 7.61, 19.58], [1.23, 9.31, 19.77], [3.42, 10.73, 19.89], [3.78, 6.55, 20.74], [0.82, 6.5, 21.17], [3.1, 7.01, 22.19], [1.48, 7.24, 22.53], [1.23, 8.82, 22.43], [3.6, 9.96, 23.33], [1.1, 6.43, 23.84], [3.47, 13.42, 7.22], [1.26, 14.95, 7.51], [3.47, 16.31, 8.01], [3.77, 12.28, 8.28], [0.84, 12.33, 8.66], [3.13, 12.67, 9.79], [1.5, 12.81, 10.11], [1.21, 14.38, 10.3], [3.54, 15.69, 10.96], [1.16, 11.82, 11.31], [3.41, 14.58, 13.35], [1.05, 12.91, 13.67], [3.4, 11.6, 14.26], [3.1, 15.62, 14.52], [1.48, 15.51, 14.89], [3.76, 15.16, 15.98], [0.81, 15.05, 16.35], [1.11, 13.49, 16.61], [3.34, 12.19, 17.2], [1.13, 16.09, 17.52], [3.6, 13.42, 19.62], [1.3, 14.97, 19.91], [3.55, 16.31, 20.77], [3.81, 12.13, 20.55], [0.83, 11.95, 21.01], [3.13, 12.35, 22.06], [1.5, 12.52, 22.42], [1.22, 14.09, 22.49], [3.55, 15.18, 23.25], [1.18, 11.57, 23.66], [0.17, 9.51, 37.57], [2.46, 10.28, 37.63], [0.25, 11.6, 36.88], [2.47, 8.23, 36.72], [3.42, 10.36, 35.46], [1.07, 9.52, 35.48], [3.37, 8.23, 34.62], [1.15, 11.56, 34.56], [0.19, 9.47, 33.31], [2.54, 10.31, 33.28], [0.26, 11.6, 32.44], [2.47, 8.27, 32.4], [3.43, 10.36, 31.13], [1.08, 9.51, 31.1], [3.37, 8.23, 30.24], [1.15, 11.57, 30.19], [0.19, 9.48, 28.91], [2.53, 10.32, 28.87], [0.3, 11.6, 27.98], [2.43, 8.26, 28.0], [3.46, 10.32, 26.73], [1.12, 9.54, 26.53], [3.43, 8.15, 25.94], [1.23, 11.68, 25.69], [0.17, 13.69, 37.57], [2.46, 14.47, 37.63], [0.25, 15.78, 36.88], [2.47, 12.41, 36.72], [3.42, 14.54, 35.46], [1.07, 13.7, 35.48], [3.37, 12.41, 34.62], [1.15, 15.74, 34.56], [0.19, 13.65, 33.31], [2.54, 14.5, 33.28], [0.26, 15.78, 32.44], [2.47, 12.45, 32.4], [3.43, 14.54, 31.13], [1.08, 13.69, 31.1], [3.37, 12.41, 30.23], [1.15, 15.74, 30.21], [0.19, 13.65, 28.9], [2.54, 14.48, 28.89], [0.3, 15.78, 28.04], [2.45, 12.45, 27.96], [3.46, 14.55, 26.72], [1.14, 13.81, 26.53], [3.49, 12.42, 25.93], [1.22, 15.97, 25.78], [0.17, 1.14, 37.57], [2.46, 1.92, 37.63], [0.25, 3.24, 36.88], [2.47, 16.59, 36.72], [3.42, 1.99, 35.46], [1.07, 1.15, 35.48], [3.37, 16.59, 34.62], [1.15, 3.19, 34.56], [0.19, 1.11, 33.31], [2.54, 1.95, 33.28], [0.26, 3.24, 32.44], [2.47, 16.63, 32.4], [3.43, 2.0, 31.13], [1.08, 1.15, 31.1], [3.37, 16.58, 30.27], [1.13, 3.21, 30.24], [0.2, 1.1, 28.96], [2.53, 1.93, 28.97], [0.28, 3.24, 28.11], [2.48, 16.61, 28.07], [3.44, 1.98, 26.87], [1.12, 1.25, 26.74], [3.51, 16.68, 26.05], [1.19, 3.26, 25.81], [0.17, 5.33, 37.57], [2.46, 6.1, 37.63], [0.25, 7.42, 36.88], [2.47, 4.04, 36.72], [3.42, 6.18, 35.46], [1.07, 5.33, 35.48], [3.37, 4.04, 34.62], [1.15, 7.38, 34.56], [0.19, 5.29, 33.31], [2.54, 6.13, 33.28], [0.26, 7.42, 32.44], [2.47, 4.09, 32.4], [3.43, 6.18, 31.13], [1.08, 5.33, 31.1], [3.37, 4.05, 30.28], [1.14, 7.4, 30.21], [0.19, 5.3, 28.96], [2.52, 6.14, 28.93], [0.27, 7.43, 28.03], [2.43, 4.07, 28.11], [3.43, 6.13, 26.84], [1.1, 5.34, 26.68], [3.45, 4.03, 26.14], [1.17, 7.37, 25.72]], "largest_force_eV_per_A": 0.077}, "run_times": ["structure search with the learned potential PET-MAD and D3 (186 atoms): 402 s on 16 vCPUs (Intel Xeon).", "r²SCAN+rVV10 potentials and edges of a bulk crystal in our DFT code (20 atoms): 14 s on 16 vCPUs (AMD EPYC).", "HSE06 band edges of a bulk crystal in our DFT code (20 atoms): 12 s on 16 vCPUs (AMD EPYC).", "r²SCAN+rVV10 relaxation of a slab in our DFT code, 3 runs (90 to 186 atoms): 105 to 1,163 s each on 16 vCPUs (Intel Xeon).", "r²SCAN+rVV10 single point of a slab in our DFT code, 3 runs (90 to 186 atoms): 92 to 372 s each on 16 vCPUs (Intel Xeon)."]}